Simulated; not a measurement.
{"formula": "Pd2O2F3", "space_group": "C2/c", "property": "a calculation that gave no result", "of": {"calculation": "the phonons' Boltzmann equation", "settings": {"functional": "r2SCAN", "temperature": 300, "grain": 100}}, "method": {"name": "the phonons' Boltzmann equation, for the crystal as relaxed in r²SCAN", "program": "dft"}, "notes": ["The remaining notes are on the crystal's structure and ground state.", "Without a U, r²SCAN can turn an insulating oxide or halide with moments into a metal.", "r²SCAN can give a metal moments that are too large, or that the real one lacks, and can choose the wrong order."], "structure": {"cell": {"a": 12.602, "b": 4.668, "c": 5.512, "beta": 101.16}, "sites": [["Pd", "8f", 0.1501, 0.2411, 0.2915], ["O", "8f", 0.1996, 0.1055, 0.6381], ["F", "4e", 0, 0.0677, 0.25], ["F", "8f", 0.0978, 0.4124, 0.9526]], "relaxed_in": "r²SCAN", "starting_structure": "a guess, made by putting other elements into another crystal's structure, and relaxing or resizing it with learned potentials"}, "ground_state": {"method": "r²SCAN", "program": "dft", "energy_above_hull_meV_per_atom": 0, "magnetic_order": "antiferromagnetic"}, "notes_on_the_results": {"notes": ["The conductivity isn't settled, since in 2 of the first 2 pairs of displaced supercells the electrons settled with other magnetic moments than the crystal's at rest. The supercells have other k-points and another smearing than the ground state, which can change a metal's moments too."]}, "run_times": {"this_calculation": ["Drawing of randomly displaced supercells: 3 s on 4 vCPUs (AMD EPYC).", "r²SCAN single point, 4 runs (spin-polarised): from 93 s (84 atoms, 24 k-points) to 3.4 min (140 atoms, 12 k-points) on 16 vCPUs (AMD EPYC), summing to 9.6 min.", "Together these used 2.6 vCPU-hours."]}}